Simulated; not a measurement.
{"formula": "RbTaSiS5", "space_group": "P-1", "property": "band gap", "method": {"name": "HSE06, without phonons or spin–orbit coupling, but for the values that name the coupling", "program": "dft", "known_error": "In our tests on 150 semiconductors to which it gave 1 to 4 eV, HSE06 missed the measured gap by 0.3 eV on average, and was up to about 1 eV too narrow in ionic ones."}, "notes": ["The change that spin–orbit coupling makes to the gap is from HSE06 made self-consistent with it."], "values": {"band_gap_eV": 1.57, "gap_type": "direct", "valence_top_at": "Γ", "conduction_bottom_at": "Γ", "least_direct_gap_eV": 1.57, "band_gap_with_spin_orbit_eV": 1.55, "least_direct_gap_with_spin_orbit_eV": 1.55}, "structure": {"cell": {"a": 6.935, "b": 6.942, "c": 8.915, "alpha": 69.93, "beta": 78.57, "gamma": 74.9}, "sites": [["Rb", "2i", 0.0835, 0.3656, 0.3195], ["Ta", "2i", 0.26, 0.9733, 0.9949], ["Si", "2i", 0.4809, 0.6987, 0.3806], ["S", "2i", 0.0654, 0.7626, 0.9689], ["S", "2i", 0.2021, 0.8662, 0.2991], ["S", "2i", 0.2817, 0.1404, 0.6975], ["S", "2i", 0.4286, 0.2526, 0.0033], ["S", "2i", 0.4358, 0.6138, 0.6403]], "relaxed_in": "r²SCAN+rVV10", "starting_structure": "a guess, made by putting other elements into another crystal's structure, and relaxing or resizing it with learned potentials"}, "ground_state": {"method": "r²SCAN+rVV10", "program": "dft", "energy_above_hull_meV_per_atom": 0, "band_gap_eV": 1.11, "band_gap_with_spin_orbit_eV": 1.1, "magnetic_order": "none"}, "run_times": {"this_property": ["HSE06 single point with band energies (16 atoms, 48 k-points, bands at 4 k-points): 14 s on 32 vCPUs (AMD EPYC).", "HSE06 single point (16 atoms, 12 k-points): 12 s on 16 vCPUs (Intel Xeon).", "HSE06+SOC single point (16 atoms, 12 k-points): 38 s on 16 vCPUs (AMD EPYC).", "Together these used 21 vCPU-minutes."]}}